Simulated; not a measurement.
{"formula": "Cm5Ru2O12", "space_group": "C2/m", "property": "effective masses", "method": {"name": "r²SCAN without spin–orbit coupling or phonons, as the bare bands' conductivity masses, averaged over each edge's carriers at 300 K", "program": "The DFT code and BoltzTraP2 26.3.1"}, "notes": ["A carrier's mass is the harmonic mean over directions.", "The distance to the next band is the least at one k-point, among the states within 0.1 eV of the edge.", "The moments are held in their order, which a real crystal may have lost at 300 K. Another order, even of nearly the same energy, can halve or double a heavy mass.", "Values are capped at 50 mₑ. A heavier mass is only rough, and the interpolation's noise can make it far too light.", "In reality an actinide's 5f bands are much changed by spin–orbit coupling and by correlation, which are left out, so the figures for any edge that is made of them are only a rough guide.", "The remaining notes are on the crystal's structure and ground state.", "Nearly all the compounds of Cm from which the hull is built are copies of like elements' compounds, so a missing competing phase is likelier than usual.", "The ground state's band edges weren't searched for again with spin–orbit coupling, so its gap with that may be too wide. The ground state's two gaps alone don't show whether spin–orbit coupling has inverted the bands.", "With spin–orbit coupling a gap in r²SCAN is usually too narrow, unless the bands are inverted, so it needn't be nearer the real one than the gap without.", "The magnetic orders were compared without spin–orbit coupling, which is strong on Ru, and can change which is lowest.", "r²SCAN can choose the wrong magnetic order, or give one to a crystal that really has none."], "caution": "Some of these results are doubtful; see the notes after them.", "values": {"electron_mass_mₑ": 4.8, "electron_masses_by_direction_mₑ": {"along a": 2.5, "along b": 4.4, "normal to the ab plane": "over 50"}, "electron_density_of_states_mass_mₑ": 4.7, "effective_density_of_conduction_states_at_300_K_per_cm3": 2.5e+20, "distance_to_the_next_conduction_band_of_its_spin_eV": 0.01, "hole_mass_mₑ": 3.9, "hole_masses_by_direction_mₑ": {"along b": 1.4, "along a": 17, "normal to the ab plane": "over 50"}, "hole_density_of_states_mass_mₑ": 5.0, "effective_density_of_valence_states_at_300_K_per_cm3": 2.8e+20, "distance_to_the_next_valence_band_of_its_spin_eV": 0.17}, "structure": {"cell": {"a": 12.641, "b": 5.897, "c": 7.537, "beta": 107.41}, "sites": [["Cm", "2a", 0, 0, 0], ["Cm", "4i", 0.3061, 0, 0.1429], ["Cm", "4i", 0.3091, 0, 0.6671], ["Ru", "4h", 0, 0.2357, 0.5], ["O", "4i", 0.0005, 0, 0.6877], ["O", "4i", 0.5, 0, 0.3246], ["O", "8j", 0.1547, 0.2513, 0.0769], ["O", "8j", 0.1606, 0.2546, 0.58]], "relaxed_in": "r²SCAN", "starting_structure": "a guess, made by putting other elements into another crystal's structure, with its cell estimated from like compounds, by learned potentials and a fit to DFT's volumes"}, "ground_state": {"method": "r²SCAN", "program": "dft", "energy_above_hull_meV_per_atom": 0, "magnetic_order": "antiferromagnetic"}, "notes_on_the_results": {"notes": ["Electrons: 2.46 mₑ along a, 4.43 along b and over 3900 normal to the ab plane, with a harmonic mean of 4.75. Their density-of-states mass, with all bands and valleys, is 4.67 mₑ. At the edge's own wavevector, the next band of its spin lies 0.11 eV higher. Among the states within 0.1 eV of the edge, that vertical distance falls to about 0.01 eV.", "Holes: 1.41 mₑ along b, 16.9 along a and over 2300 normal to the ab plane, with a harmonic mean of 3.91. Their density-of-states mass, with all bands and valleys, is 5.02 mₑ. At the edge's own wavevector, the next band of its spin lies 0.23 eV lower. Among the states within 0.1 eV of the edge, that vertical distance falls to about 0.17 eV.", "The gap of these bands, 0.78 eV, is well under HSE06's, 1.71, so their edges may be other states than the real ones, or have other shapes.", "The magnetic cell is twice as large as the crystal's primitive cell. That folds the bands, so the next band can be the same one, brought from another wavevector.", "The remaining notes are on the crystal's structure and ground state.", "Without a U, the gap in r²SCAN of a compound with moments on an open d shell can be several times too narrow."], "on_the_method": {"known_error": "We have no test on magnets or on bands as narrow as its electrons' and holes', whose masses depend strongly on the functional, and whose real carriers often hop as small polarons."}}, "run_times": {"this_property": ["r²SCAN single point with band energies, 8 runs (38 atoms, 100 k-points, spin-polarised): from 5.3 min (bands at 39 k-points) to 25 min (bands at 160 k-points) on 16 vCPUs, summing to 2.3 h.", "BoltzTraP2, band interpolation and Boltzmann transport (38 atoms, 24 bands, 427 irreducible k-points): 7 s on 4 vCPUs (AMD EPYC).", "Together these used 36 vCPU-hours."]}}